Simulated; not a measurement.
{"property": "how strain changes a point defect's energies", "host": "crystalline InGaZnO4 with Ga and Zn ordered", "formula": "InGaZnO4", "defect": "N on a site of O paired with a vacancy of In", "symbol": "N_O–v_In", "method": "Plane-wave PAW DFT, in a supercell of 168 sites with one k-point away from Γ, Gaussian smearing of 0.01 eV and no symmetry, at 0 K and without vibrations, dispersion or spin–orbit coupling. Each charge starts from its own lowest site, structure and spin, which a search of many sites, rebonded shapes and random moves had found in r²SCAN and HSE06, without strain and with an older build. HSE06 relaxed the atoms to 0.005 eV/Å without strain, and to 0.01 at each strain of the series. DD-r²SCAN and r²SCAN each moved the atoms again, without strain. Each method has its own lattice and elastic constants, and its cutoff's middle is 510 eV in HSE06, 570 eV in DD-r²SCAN and 570 eV in r²SCAN. DD-r²SCAN is a dielectric-dependent global hybrid on r²SCAN, whose 24.7% of exact exchange is the inverse of r²SCAN's optical permittivity. Each relaxed cell was searched for lower electronic states, with an open shell's net spin held. A strained one starts from the unstrained structure and magnetic order, so another form may come lower under strain. Dipoles come from the stress less the perfect supercell's, averaged over the defect's own symmetry. Charged formation energies have Kumagai and Oba's correction, with r²SCAN's static permittivity and its slope in the strain. Their dipoles take the band edge's own slope, in place of the program's estimated offset.", "known_error": "Against measurements, and as a share of their mean size, HSE06 missed the volumes of 12 dopants in Si, Ge, GaAs and diamond by 20% on average, the pressure shifts of 16 levels in Si, Ge, GaAs and InP by 19%, and the traceless dipoles of 6 defects in Si and diamond by 26%, with every clear sign right. Most of those levels' shifts are largely the band's own. No other host was checked, and so no oxide or nitride.", "definitions": "Strain and stress are positive in tension. The conventional cell's a lies along x and its b in the plane of x and y, and tensors are listed as xx, yy, zz, yz, xz and xy. The elastic dipole is minus the formation energy's slope in the strain, with the atoms' chemical potentials fixed. The relaxation volume is that energy's slope in the pressure, where 1 Å³ is 6.24 meV/GPa. It's the crystal's change of volume at a fixed number of sites. An atom's listed neighbours are only its nearest, and may leave out bonds that are over about a tenth longer. So these volumes and the series leave out the new site that a vacancy's atom may take elsewhere, which its formation volume and enthalpy would include. A charged defect's values depend on where its electrons go, and have the Fermi level tied to the valence band's top unless they name the conduction band. Where a strain splits either edge, dipoles and slopes take its mean, while the series takes the highest valence state and the lowest conduction one. Under biaxial strain the crystal is a film on the named plane with a free face, and under uniaxial stress a bar along the named direction with free sides, both by linear elasticity. The values hold only for the printed form and its copies under the host's symmetry. Any form on an unlike site or along an unlike bond wasn't strained, though it can lie close in energy and have slopes of the other sign.", "notes": ["At the charge +2: In the search its energy depended noticeably on the supercell's size.", "By the search it can also take the charge -3 and +4, at which it wasn't strained.", "All the methods share a supercell and k-point that needn't have the host's symmetry. Where an unpaired electron has nearly equal orbitals to choose from, that can pick one or turn the dipole.", "In HSE06 a first series tipped the charge +2 into a form that is 0.06 eV lower even without strain, and all its values are for that form.", "At a biaxial strain of -2% in HSE06, the charge +1 may have changed its form, as an atom moved 0.56 Å and its energy is 34 meV lower than the stresses account for."], "host_crystal": {"space_group": "P2/m", "a_b_c_Å": {"HSE06": [5.751, 3.292, 8.862], "DD-r²SCAN": [5.718, 3.272, 8.774], "r²SCAN": [5.758, 3.296, 8.828]}, "β_in_HSE06_degrees": 103.1, "volume_per_atom_Å3": {"HSE06": 11.67, "DD-r²SCAN": 11.42, "r²SCAN": 11.65}, "bulk_modulus_GPa": {"HSE06": 171, "DD-r²SCAN": 189, "r²SCAN": 176}, "elastic_constants_in_HSE06_GPa": {"C11": 278, "C12": 146, "C13": 133, "C15": 8, "C22": 283, "C23": 132, "C25": -10, "C33": 206, "C35": 2, "C44": 73, "C46": -11, "C55": 71, "C66": 66}, "band_gap_eV": {"HSE06": 3.03, "DD-r²SCAN": 4.2, "r²SCAN": 1.79}, "gap_under_pressure_meV_per_GPa": {"HSE06": 23.1, "DD-r²SCAN": 23.0, "r²SCAN": 19.7}, "dipole_to_add_per_unit_charge_for_the_conduction_band_in_HSE06_eV": [6.1, 8.3, 1.0, 0.0, 0.0, 0.0]}, "states": [{"charge": 2, "net_spin_μB": 0, "structure_in_HSE06": {"point_group_within_0.1_Å": "1", "in_words": "One N lies between the sites, with 2 O at 1.25 Å. A site of In, which in the perfect crystal has 6 neighbours at a mean 2.19 Å, is empty, with 1 O at 1.51 Å, 1 O at 1.93 Å and 3 O at 2.34 to 2.49 Å from its middle. A site of O, which in the perfect crystal has 4 neighbours at a mean 2.15 Å, is empty, with 1 Ga at 2.28 Å, 1 In at 2.40 Å and 1 In at 2.66 Å from its middle. The host's other largest moves are O by 0.68 Å, O by 0.66 Å, O by 0.61 Å and O by 0.52 Å.", "nearest_atoms_Å": ["N -0.24 -0.64 0.00", "O -0.40 -1.79 -0.46", "O -0.82 -0.48 1.09", "Ga -0.34 1.14 -2.84", "O 2.69 -0.54 -0.48", "In 0.71 2.85 0.75", "O 1.63 1.31 1.79", "O -2.06 1.10 -2.32", "O 1.67 -2.37 1.80", "In -2.54 1.22 0.96", "O -2.38 -2.09 3.34", "O -2.39 1.03 3.30"]}, "Bader_charges_and_volumes_in_HSE06": "N +0.62 e and 10.4 Å³; the perfect host's Ga +1.99 e and 8.0 Å³; the perfect host's In +1.98 e and 11.6 Å³; the perfect host's O -1.33 e and 13.1 Å³; the perfect host's Zn +1.35 e and 9.8 Å³", "elastic_dipole_eV": {"HSE06": [12.4, -0.3, 26.6, -1.1, 0.7, 0.2], "DD-r²SCAN": [11.8, -1.3, 26.5, -1.2, 0.4, 0.3], "r²SCAN": [10.7, -1.0, 25.1, -1.1, -0.1, 0.3]}, "relaxation_volume_Å3": {"HSE06": 15.8, "DD-r²SCAN": 13.4, "r²SCAN": 13.2}, "relaxation_volume_with_the_Fermi_level_at_the_conduction_band_Å3": {"HSE06": 23.1, "DD-r²SCAN": 20.7, "r²SCAN": 19.5}, "slopes_of_the_formation_energy": {"meV_per_%_of_biaxial_strain": {"(0 0 1)": {"HSE06": 220, "DD-r²SCAN": 222, "r²SCAN": 212}}, "meV_per_%_of_strain_under_uniaxial_stress": {"[1 0 0]": {"HSE06": -5, "DD-r²SCAN": -14, "r²SCAN": -8}}}}, {"charge": 1, "net_spin_μB": 1, "structure_in_HSE06": {"point_group_within_0.04_Å": "1", "in_words": "One N lies between the sites, with 2 O at 1.36 to 1.37 Å. A site of In, which in the perfect crystal has 6 neighbours at a mean 2.19 Å, is empty, with 1 O at 1.73 Å, 1 O at 2.06 Å and 3 O at 2.43 to 2.50 Å from its middle. A site of O, which in the perfect crystal has 4 neighbours at a mean 2.15 Å, is empty, with 1 Ga at 2.22 Å and 2 In at 2.29 to 2.39 Å from its middle. The host's other largest moves are O by 0.77 Å, O by 0.56 Å, O by 0.55 Å and In by 0.35 Å. The largest moments, in μB, are 0.63 on N, 0.15 on O and 0.12 on O.", "nearest_atoms_Å": ["N -0.25 -0.65 -0.01", "O -0.45 -1.92 -0.48", "O -1.05 -0.51 1.09", "Ga -0.34 1.13 -2.78", "O -2.02 1.12 -2.06", "In -2.42 1.14 0.40", "In 0.70 2.83 0.77", "O 2.78 -0.52 -0.51", "O 1.66 1.32 1.81", "O 1.69 -2.37 1.81", "In -2.43 -2.22 0.88", "O -2.35 -2.10 3.40"]}, "Bader_charges_and_volumes_in_HSE06": "N +0.28 e and 11.7 Å³", "elastic_dipole_eV": {"HSE06": [8.0, -3.3, 13.1, -0.5, 2.3, 1.4], "DD-r²SCAN": [7.1, -4.6, 12.2, -0.6, 2.2, 1.6], "r²SCAN": [6.5, -4.3, 11.3, -0.5, 1.7, 1.4]}, "relaxation_volume_Å3": {"HSE06": 7.5, "DD-r²SCAN": 5.6, "r²SCAN": 5.4}, "relaxation_volume_with_the_Fermi_level_at_the_conduction_band_Å3": {"HSE06": 11.2, "DD-r²SCAN": 9.3, "r²SCAN": 8.6}, "slopes_of_the_formation_energy": {"meV_per_%_of_biaxial_strain": {"(0 0 1)": {"HSE06": 120, "DD-r²SCAN": 123, "r²SCAN": 116}}, "meV_per_%_of_strain_under_uniaxial_stress": {"[1 0 0]": {"HSE06": -29, "DD-r²SCAN": -35, "r²SCAN": -31}}}}, {"charge": 0, "net_spin_μB": 2, "structure_in_HSE06": {"point_group_within_0.04_Å": "1", "in_words": "One N has 1 O at 1.22 Å, and lies 0.29 Å from a site of O, which in the perfect crystal has 4 neighbours at a mean 2.12 Å. One O lies between the sites, with 1 N at 1.22 Å. A site of O, which in the perfect crystal has 4 neighbours at a mean 2.15 Å, is empty, with 1 Ga at 2.29 Å and 2 In at 2.41 to 2.44 Å from its middle. A site of In, which in the perfect crystal has 6 neighbours at a mean 2.19 Å, is empty, with 1 N at 1.95 Å, 1 O at 2.29 Å and 3 O at 2.45 to 2.58 Å from its middle. The host's other largest moves are O by 0.56 Å, O by 0.37 Å, Ga by 0.35 Å and O by 0.32 Å. The largest moments, in μB, are 0.84 on O and 0.77 on N.", "nearest_atoms_Å": ["O -0.19 -0.14 0.04", "N -1.35 -0.41 0.30", "Ga 1.24 1.05 2.68", "O 2.36 -0.50 -1.74", "In 3.32 1.04 -0.83", "O 2.94 1.08 2.10", "In 0.18 2.81 -0.99", "O -0.77 -2.38 -1.98", "O 1.41 -2.44 0.51", "O -0.86 1.36 -2.04"]}, "Bader_charges_and_volumes_in_HSE06": "N -0.28 e and 11.7 Å³; O -0.42 e and 13.7 Å³", "elastic_dipole_eV": {"HSE06": [6.2, 2.5, 14.5, -3.5, 1.5, -2.8], "DD-r²SCAN": [5.1, 1.2, 13.7, -3.8, 1.5, -3.0], "r²SCAN": [4.0, 0.3, 11.0, -3.6, 1.3, -2.7]}, "relaxation_volume_Å3": {"HSE06": 9.0, "DD-r²SCAN": 7.1, "r²SCAN": 5.8}, "slopes_of_the_formation_energy": {"meV_per_%_of_biaxial_strain": {"(0 0 1)": {"HSE06": 98, "DD-r²SCAN": 104, "r²SCAN": 92}}, "meV_per_%_of_strain_under_uniaxial_stress": {"[1 0 0]": {"HSE06": 12, "DD-r²SCAN": 10, "r²SCAN": 8}}}}], "levels": [{"transition": "(+2/+1)", "notes": ["In HSE06 the two levels of the charge +1 are in reverse order, so it's only metastable if the defect can move between those centres."], "above_the_valence_band_eV": {"HSE06": 2.35, "DD-r²SCAN": 2.6, "r²SCAN": 1.24}, "growth_of_its_distance_from_the_valence_band_meV_per_GPa": {"HSE06": -52, "DD-r²SCAN": -48, "r²SCAN": -48}, "growth_of_its_distance_from_the_conduction_band_meV_per_GPa": {"HSE06": 75, "DD-r²SCAN": 71, "r²SCAN": 68}}, {"transition": "(+1/0)", "notes": ["These charges' lowest forms are different centres, on unlike sites, along unlike axes or with their parts exchanged. So this level and its shifts hold only if the defect can move from one to the other.", "In HSE06 the two levels of the charge +1 are in reverse order, so it's only metastable if the defect can move between those centres."], "above_the_valence_band_eV": {"HSE06": 2.3, "DD-r²SCAN": 2.79, "r²SCAN": 1.23}, "growth_of_its_distance_from_the_valence_band_meV_per_GPa": {"HSE06": 10, "DD-r²SCAN": 9, "r²SCAN": 2}, "growth_of_its_distance_from_the_conduction_band_meV_per_GPa": {"HSE06": 13, "DD-r²SCAN": 14, "r²SCAN": 17}}], "agreement_of_the_methods": "Each of the defect's volumes and slopes has 3 methods. Of the 15 that aren't close to zero, they agree on every sign, and their range is a median 18% of the largest size. They agree on the order of the charges' volumes.", "series_in_HSE06": {"hydrostatic_pressure": {"volume_change_%": [-1.5, 0.0, 1.5], "pressure_GPa": [2.68, 0.0, -2.45], "band_gap_eV": [3.092, 3.032, 2.974], "charge_+2": {"change_in_formation_energy_meV": [234, 0, -262], "the_same_at_the_conduction_band_meV": [353, 0, -378], "mean_distance_from_N_to_its_2_nearest_O_Å": [1.248, 1.248, 1.247], "mean_distance_from_an_empty_site_of_In_to_its_neighbours_less_any_that_has_left_its_site_Å": [2.111, 2.137, 2.163]}, "charge_+1": {"change_in_formation_energy_meV": [105, 0, -135], "the_same_at_the_conduction_band_meV": [164, 0, -193], "mean_distance_from_N_to_its_2_nearest_O_Å": [1.364, 1.364, 1.364], "mean_distance_from_an_empty_site_of_In_to_its_neighbours_less_any_that_has_left_its_site_Å": [2.207, 2.231, 2.253]}, "charge_0": {"change_in_formation_energy_meV": [127, 0, -160], "mean_distance_from_N_to_its_1_nearest_O_Å": [1.215, 1.215, 1.215], "mean_distance_from_an_empty_site_of_In_to_its_neighbours_less_any_that_has_left_its_site_Å": [2.328, 2.359, 2.389]}, "(+2/+1)_above_the_valence_band_eV": [2.217, 2.347, 2.474], "(+1/0)_between_different_centres_above_the_valence_band_eV": [2.327, 2.305, 2.279], "notes": ["At 0 and +1.5%, the two levels of the charge +1 are in reverse order, so these forms give it no stable range there, though another of its centres might."]}, "biaxial_strain_on_(0 0 1)": {"strain_%": [-2.0, -1.0, 0.0, 1.0, 2.0], "stress_GPa": [-5.47, -2.64, 0.0, 2.47, 4.77], "volume_change_per_unit_strain": 0.71, "band_gap_eV": [3.303, 3.166, 3.032, 2.904, 2.783], "rise_of_the_valence_top_beyond_its_mean_slope_meV": [0, 0, 0, -1, -5], "charge_+2": {"change_in_formation_energy_meV": [-554, -248, 0, 188, 313], "the_same_at_the_conduction_band_meV": [-13, 19, 0, -69, -186], "mean_distance_from_N_to_its_2_nearest_O_Å": [1.248, 1.248, 1.248, 1.247, 1.247], "mean_distance_from_an_empty_site_of_In_to_its_neighbours_less_any_that_has_left_its_site_Å": [2.087, 2.113, 2.137, 2.16, 2.179]}, "charge_+1": {"change_in_formation_energy_meV": [-418, -148, 0, 90, 122], "the_same_at_the_conduction_band_meV": [-147, -14, 0, -39, -128], "mean_distance_from_N_to_its_2_nearest_O_Å": [1.363, 1.364, 1.364, 1.365, 1.365], "mean_distance_from_an_empty_site_of_In_to_its_neighbours_less_any_that_has_left_its_site_Å": [2.17, 2.205, 2.231, 2.254, 2.275]}, "charge_0": {"change_in_formation_energy_meV": [-307, -125, 0, 70, 86], "mean_distance_from_N_to_its_1_nearest_O_Å": [1.216, 1.215, 1.215, 1.214, 1.213], "mean_distance_from_an_empty_site_of_In_to_its_neighbours_less_any_that_has_left_its_site_Å": [2.308, 2.335, 2.359, 2.381, 2.401]}, "(+2/+1)_above_the_valence_band_eV": [2.483, 2.447, 2.347, 2.249, 2.156], "(+1/0)_between_different_centres_above_the_valence_band_eV": [2.415, 2.328, 2.305, 2.286, 2.27], "notes": ["At -2%, -1% and 0, the two levels of the charge +1 are in reverse order, so these forms give it no stable range there, though another of its centres might."]}, "uniaxial_stress_along_[1 0 0]": {"strain_%": [-1.0, 0.0, 1.0], "stress_GPa": [-1.73, 0.0, 1.7], "volume_change_per_unit_strain": 0.24, "band_gap_eV": [3.063, 3.032, 3.002], "charge_+2": {"change_in_formation_energy_meV": [-2, 0, -14], "the_same_at_the_conduction_band_meV": [59, 0, -75], "mean_distance_from_N_to_its_2_nearest_O_Å": [1.248, 1.248, 1.247], "mean_distance_from_an_empty_site_of_In_to_its_neighbours_less_any_that_has_left_its_site_Å": [2.125, 2.137, 2.149]}, "charge_+1": {"change_in_formation_energy_meV": [23, 0, -36], "the_same_at_the_conduction_band_meV": [53, 0, -67], "mean_distance_from_N_to_its_2_nearest_O_Å": [1.365, 1.364, 1.364], "mean_distance_from_an_empty_site_of_In_to_its_neighbours_less_any_that_has_left_its_site_Å": [2.219, 2.231, 2.242]}, "charge_0": {"change_in_formation_energy_meV": [-19, 0, 6], "mean_distance_from_N_to_its_1_nearest_O_Å": [1.215, 1.215, 1.215], "mean_distance_from_an_empty_site_of_In_to_its_neighbours_less_any_that_has_left_its_site_Å": [2.349, 2.359, 2.369]}, "(+2/+1)_above_the_valence_band_eV": [2.372, 2.347, 2.325], "(+1/0)_between_different_centres_above_the_valence_band_eV": [2.264, 2.305, 2.347], "notes": ["At -1% and 0, the two levels of the charge +1 are in reverse order, so these forms give it no stable range there, though another of its centres might."]}}, "run_times": ["HSE06 relaxation and search for lower states of the perfect supercell, in the DFT code (168 atoms): 39 s on one H100.", "HSE06 relaxation and search for lower states, in the DFT code, 5 runs (167 atoms): 36 to 38 s each on one H200.", "HSE06 relaxations and searches for lower states under strain of the perfect supercell, in the DFT code, 3 runs (168 atoms): 62 to 110 s each on one H200.", "HSE06 relaxations and searches for lower states under strain, in the DFT code, 4 runs (167 atoms): 196 to 278 s each on one H200.", "DD-r²SCAN relaxation and search for lower states of the perfect supercell, in the DFT code (168 atoms): 48 s on one H200.", "DD-r²SCAN relaxation and search for lower states, in the DFT code, 3 runs (167 atoms): 58 to 67 s each on one H200.", "r²SCAN relaxation and search for lower states of the perfect supercell, in the DFT code (168 atoms): 88 s on 16 vCPUs (AMD EPYC).", "r²SCAN relaxation and search for lower states, in the DFT code, 3 runs (167 atoms): 164 to 311 s each on 16 vCPUs (AMD EPYC)."]}